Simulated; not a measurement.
{"formula": "BaIn2Si3O10", "space_group": "P2_1/m", "property": "elastic stiffness", "method": {"name": "r²SCAN, from the stresses under strains of about 1% with the atoms relaxed, at 0 K", "program": "dft", "known_error": "In our tests of r²SCAN on semiconductors and insulators without moments, the bulk modulus was typically 6% from the measured one (167 crystals), and the shear modulus 4%, mostly too high (57)."}, "notes": ["The constants are the independent ones, in Voigt's notation, with x along a and y in the plane of a and b.", "The first three moduli are a polycrystal's, as Hill's means of Reuss's and Voigt's bounds, and they give the sound speeds and the Debye temperature. The hydrostatic bulk modulus is a single crystal's, in the limit of zero pressure. The minimum conductivity is Cahill's estimate of what vibrations alone would carry in the same solid fully disordered, at high temperature, and isn't the crystal's.", "An elastically stable crystal can still have unstable vibrations.", "The remaining notes are on the crystal's structure and ground state.", "The gap in r²SCAN is typically 20 to 30% too narrow, by our tests."], "values": {"bulk_modulus_GPa": 120, "shear_modulus_GPa": 53.4, "young_modulus_GPa": 140, "poisson_ratio": 0.31, "elastically_stable": true, "elastic_constants_GPa": {"C11": 199, "C12": 77.4, "C13": 94.4, "C22": 178, "C23": 76.4, "C33": 224, "C44": 44.0, "C55": 61.8, "C66": 55.6, "C15": -16.2, "C25": 1.9, "C35": -16.8, "C46": 16.8}, "density_g_per_cm3": 4.97, "hydrostatic_bulk_modulus_GPa": 119, "bulk_modulus_bounds_GPa": [119, 122], "shear_modulus_bounds_GPa": [51.1, 55.8], "universal_anisotropy_index": 0.48, "bulk_over_shear_modulus": 2.25, "young_moduli_along_x_y_z_GPa": [143, 137, 166], "linear_compressibilities_along_x_y_z_per_TPa": [2.72, 3.48, 2.22], "longitudinal_sound_speed_km_per_s": 6.21, "transverse_sound_speed_km_per_s": 3.28, "mean_sound_speed_km_per_s": 3.67, "debye_temperature_K": 467, "minimum_lattice_thermal_conductivity_W_per_m_K": 1.3}, "structure": {"cell": {"a": 5.34, "b": 11.995, "c": 6.651, "beta": 106.5}, "sites": [["Ba", "2e", 0.2442, 0.25, 0.4781], ["In", "4f", 0.1569, 0.6, 0.1785], ["Si", "2e", 0.423, 0.25, 0.0115], ["Si", "4f", 0.3005, 0.5569, 0.709], ["O", "2e", 0.122, 0.25, 0.8686], ["O", "2e", 0.6387, 0.25, 0.8828], ["O", "4f", 0.0952, 0.5475, 0.8535], ["O", "4f", 0.1493, 0.6177, 0.4921], ["O", "4f", 0.4399, 0.0592, 0.6918], ["O", "4f", 0.4612, 0.1419, 0.1651]], "relaxed_in": "r²SCAN", "starting_structure": "a guess, made by putting other elements into another crystal's structure, and relaxing or resizing it with learned potentials"}, "ground_state": {"method": "r²SCAN", "program": "dft", "energy_above_hull_meV_per_atom": 0, "magnetic_order": "none"}, "run_times": {"this_property": ["r²SCAN relaxation in a fixed cell for the elastic constants, 9 runs (32 atoms, 48 k-points): from 18 s (3 steps) to 35 s (6 steps) on 16 vCPUs (AMD EPYC), summing to 4.0 min."]}}